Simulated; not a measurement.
{"formula": "La3Al2Si2", "space_group": "Immm", "property": "orbital make-up of the electronic states", "method": {"name": "r²SCAN, with Löwdin's projections of the states", "program": "our DFT code", "known_error": "In our tests on 61 crystals, our DFT code and VASP agreed within 0.05 eV on a centre and 1 point on a share nine times in ten, but another choice of orbitals often changes a share by 10 to 60% of itself, and typically moves a centre by 0.1 eV, or by 0.3 for an early metal's d and 0.7 for a metal's p."}, "notes": ["Our DFT code projects the states on free atoms' orbitals, made orthogonal by Löwdin's method, and our own script averages over energy, so counts and shares are approximate.", "A shell's centre is the mean energy of the middle 80% of its filled states, over all its element's atoms, and its marks are the means around their 10% and 90% points. Its count includes its share of the bonds, so a formally empty shell has one too.", "Energies are from the Fermi level, and states are counted down to −12 eV, or −17 for La 5d, Al 3p and Si 3p. A shell may have gaps between its marks, so its centre is a mean and needn't be a level. Weight in a distant band can pull a mark far out, and the centre too.", "Densities of states are of both spins, and are converged to about 5%, except beside narrow peaks and in dips. Those at the Fermi level are averaged over about 0.1 eV, so beside a steep edge they take in its tail.", "The rest of the states lies in shells that aren't named, such as most elements' outer s, or in no orbital, as between the atoms. Most metals' empty p shells aren't projected on, so their neighbours' counts and shares take in part of that weight.", "The d shell of La is wide enough to take in part of the neighbours' states, so its weight in the filled states and at the Fermi level can be too high.", "The f shell of La is empty in the free atom, so its count is mixed in from other states, and its weight in the filled states and at the Fermi level depends much on the projection.", "The remaining notes are on the crystal's structure and ground state.", "r²SCAN can give a metal moments that are too large, or that the real one lacks, and can choose the wrong order."], "caution": "The crystal's structure or ground state is in some doubt; see the notes after the results.", "structure": {"cell": {"a": 4.149, "b": 4.534, "c": 19.208}, "sites": [["La", "2a", 0, 0, 0], ["La", "4j", 0.5, 0, 0.1878], ["Al", "4i", 0, 0, 0.4334], ["Si", "4j", 0.5, 0, 0.3606]], "relaxed_in": "r²SCAN", "starting_structure": "a guess, made by putting other elements into another crystal's structure, and relaxing or resizing it with learned potentials"}, "values": {"filled_shells": {"La 5d": {"electrons_per_atom": 2.2, "centre_eV": -1.64, "lower_mark_eV": -5.8, "upper_mark_eV": -0.2}, "La 4f": {"electrons_per_atom": 0.1, "centre_eV": -1.53, "lower_mark_eV": -4.5, "upper_mark_eV": -0.2}, "Al 3p": {"electrons_per_atom": 2.1, "centre_eV": -2.7, "lower_mark_eV": -7.5, "upper_mark_eV": -0.6}, "Si 3p": {"electrons_per_atom": 3.0, "centre_eV": -2.25, "lower_mark_eV": -4.6, "upper_mark_eV": -1.1}}, "states_at_the_fermi_level_per_eV_per_atom": 0.42, "mean_states_per_eV_per_atom_in_ranges_from_the_fermi_level": {"−1.5 to 0 eV": 0.64, "−0.3 to 0 eV": 0.67, "0 to 0.3 eV": 0.34, "0 to 1.5 eV": 0.57}, "shares_at_the_fermi_level_percent": {"La 5d": 66, "Al 3p": 16, "Si 3p": 6, "La 4f": 5, "the rest": 7}, "states_at_the_fermi_level_per_eV_per_atom_of_its_element": {"La 5d": 0.64, "La 4f": 0.047, "Al 3p": 0.23, "Si 3p": 0.086}}, "ground_state": {"method": "r²SCAN", "program": "our DFT code", "energy_above_hull_meV_per_atom": 0, "magnetic_order": "antiferromagnetic"}, "notes_on_the_results": {"notes": ["Within 1.5 eV of the Fermi level the density of states, per eV and atom and averaged over about 0.1 eV, is highest (1.19) at the upper end of that range. Within 1.5 eV of the Fermi level it is lowest (0.32) at +0.15 eV.", "The remaining notes are on the crystal's structure and ground state.", "Learned potentials relaxed some other structures of this formula and put them higher, and DFT didn't calculate them, so one may still be lower."]}, "run_times": {"this_property": ["Our DFT code, r²SCAN single point with density of states (14 atoms, 216 k-points, 960-point k-mesh for the density of states, spin-polarised): 65 s on 16 vCPUs (AMD EPYC)."]}}